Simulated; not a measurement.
{"material": "Pm-3m ScAl₃(110) on P-4m2 InGaP₂(100) [zincblende (110)]", "family": "metals on semiconductors and insulators", "design": {"substrate": "InGaP2", "film": "ScAl3", "fit": 1}, "method": "One abrupt interface between two stoichiometric slabs in vacuum, at 0 K, with the film strained to the substrate. Indices are on the axes of each space group's standard setting. Each crystal was relaxed beforehand in r²SCAN+rVV10 in VASP. The learned potential PET-MAD ranked its faces and endings, and with D3 chose the arrangement, and but for magnetic metals and some other magnets set the film's thinning and inner displacements and each slab's far face, which DFT holds as they are. r²SCAN+rVV10 in our DFT code (PAW, 480 eV, dipole correction) relaxed up to 6 Å on each side of the interface, and the same atoms of each slab alone, for up to three pairs of endings. The values are those of the pair with the highest work of separation less the cost of its two cuts, which is the potential's less what the bare slabs gain in DFT. Band edges are those of the unstrained bulk crystals in HSE06, plus any spin–orbit shift from r²SCAN in VASP, lined up by the atoms' potentials in each slab's middle, and followed to the interface along any field there.", "check_against_measurements": {"summary": "The barriers were compared with published measurements on 249 pairs, whatever face was measured and with a pair's two barriers related by its measured gap, and were 0.45 eV off for electrons and 0.53 for holes (root mean square), with the largest misses on wide gaps. Their differences between two substrates under one metal beat predicting none, though for electrons only narrowly without the gaps of over 5 eV, but those between two metals on one substrate didn't: they were 0.44 eV off against 0.38, though 70% of those measured at 0.2 eV or more had the right sign. The works were compared with those of 62 pairs, mostly from liquid drops on ceramics or glass and then raised by 28% (the median by which the solid metals' calculated surface energies exceed their liquids' measured surface tensions), and were 0.76 J/m² too high on average, most of all on nitrides, SiC and diamond, and their differences were worse than predicting none (1.04 against 0.54 J/m²). The dipole is unchecked. Where two metals' barriers were calculated to differ by 0.65 eV or more, the measured difference was typically a third of that, so a ranking of metals is the calculation's, and may not hold in real contacts. The 25 electron barriers that were calculated at 0.6 eV or less, with 1.5 eV or more for holes, were 0.5 eV too low on average. About a fifth of the library was added after this comparison: most of its magnets, ordered alloys and semimetals, every crystal of over 24 atoms, and those with Pr, Nd or a noble gas. Eleven electron barriers with those metals, seven of them Cr's, were then 0.77 eV off, or 0.43 without Cr on BN, which was 2.2 eV too low. Three more were stopped unfinished.", "properties": {"electron barrier": {"bar": "missed, with an error in a change of substrate of 0.63 eV, against a bar of 0.40 and 1.31 for predicting no change", "least_change_taken_as_resolved": "0.65 eV"}, "hole barrier": {"bar": "missed, with an error in a change of substrate of 0.80 eV, against a bar of 0.40 and 1.71 for predicting no change", "least_change_taken_as_resolved": "0.8 eV"}}, "failed": {"a barrier's change between two metals on one substrate": "an error of 0.44 eV, against a bar of 0.40 and 0.38 for predicting no change", "work of separation": "an error in a change of 1.04 J/m², against a bar of 0.45 and 0.54 for predicting no change"}}, "known_limit": "Against measurements of liquid metals on crystals with a gap, this method's works of separation did worse than predicting no change. They are those of ideal, clean faces, and can be many times the measured ones, above all on diamond, SiC and nitrides.", "warnings": ["Under this face, InGaP₂'s ordered cell has planes with unlike shares of In and Ga, where a random alloy's are alike. So its bare levels and the values belong to this ordering and ending, and needn't be the alloy's.", "InGaP₂ is a small ordered cell, which stands for a crystal whose mixed atoms are usually disordered. Its gap and band edges may differ from a random one's by a few tenths of an eV.", "Nothing tests how far the two crystals would react in time, or whether this interface could be grown. Other faces, endings or oxygen contents can give very different values."], "substrate": {"formula": "InGaP2", "space_group": "P-4m2", "lattice_lengths_A": [3.985, 3.985, 5.709], "face": "(100)", "cells_in_the_ending": 1, "outer_planes_before_relaxing": "InP, GaP at 2.0 Å", "on_the_relaxed_bare_face": "each element's outermost atom lies at a depth of 0.0 Å for P, 0.6 Å for In and 2.1 Å for Ga", "hse06_gap_eV": 1.78, "r2scan_rvv10_gap_without_spin_orbit_coupling_eV": 1.39, "spin_orbit_coupling_included": true, "bare_ionisation_energy_eV": 5.42, "bare_electron_affinity_eV": 3.64}, "film": {"formula": "ScAl3", "space_group": "Pm-3m", "lattice_lengths_A": [4.079, 4.079, 4.079], "face": "(110)", "cells_in_the_ending": 1, "outer_planes_before_relaxing": "ScAl, Al₂ at 1.4 Å, ScAl at 2.9 Å", "on_the_relaxed_bare_face": "each element's outermost atom lies at a depth of 0.0 Å for Sc and 0.0 Å for Al", "note": "The lattice lengths are the unstrained crystal's, and the bare levels the strained film's.", "bare_work_function_eV": 3.51}, "fit": "1 cell of ScAl₃(110) on 1 of InGaP₂(100), with [001] along [010], in 22.7 Å² and 40 atoms; the film is strained by −1.0% and −2.3% in the plane and +1.2% along its normal", "values": {"electron_barrier_eV": 1.01, "hole_barrier_eV": 0.77, "work_of_separation_J_per_m2": 1.91, "shortest_distance_across_A": 2.67, "interface_dipole_eV": -1.14}, "standard_errors": {"work_of_separation_J_per_m2": 0.04, "electron_barrier_eV": 0.02, "hole_barrier_eV": 0.02, "interface_dipole_eV": 0.19, "shortest_distance_across_A": 0.05}, "definitions": {"electron_barrier_eV": "The substrate's conduction edge less the Fermi level.", "hole_barrier_eV": "The Fermi level less the substrate's valence edge.", "work_of_separation_J_per_m2": "The energy to part the interface into two relaxed slabs, with the film still strained.", "shortest_distance_across_A": "The shortest distance between an atom of the substrate and one of the film.", "interface_dipole_eV": "How far joining raises the film's levels against the substrate's, from where a common vacuum level puts them.", "standard_errors": "Rough allowances for tied endings, a field in a slab, charge in r²SCAN's bands or a semimetal's gap on the k-mesh. They aren't statistical, and leave out the method's own error."}, "search": ["the learned potential PET-MAD, with D3's dispersion, relaxed 32 placings of 4 pairs of endings, and has a work of separation of 2.05 J/m² for this one", "InGaP₂ ends, before relaxing and in one cell of its face, in InP, GaP at 2.0 Å", "ScAl₃ ends, before relaxing and in one cell of its face, in ScAl, Al₂ at 1.4 Å, ScAl at 2.9 Å", "InGaP₂'s indices are on its ordered cell's axes, and its (100) is the (110) face of its parent zincblende"], "other_endings": ["in the same DFT with InGaP₂ ending in GaP, InP at 2.0 Å, which ranks 0.07 J/m² behind: electron barrier 1.06 eV, hole barrier 0.72 eV, dipole −1.53 eV and work of separation 1.84 J/m², with a bare ionisation energy of 5.76 eV for InGaP₂ and Al–Ga nearest across (its joined cell's furthest atom, of Sc, moved 0.18 Å)", "in the same DFT with ScAl₃ ending in Al₂, ScAl at 1.4 Å, Al₂ at 2.9 Å, which ranks 0.38 J/m² behind: electron barrier 0.57 eV, hole barrier 1.21 eV, dipole −0.10 eV and work of separation 1.53 J/m², with a bare work function of 4.11 eV for ScAl₃ and Al–P nearest across (its joined cell's furthest atom, of In, moved 0.28 Å)", "another pair of endings ties with the first, in this ranking or in the potential's alone, so its values could have come first"], "bonding": "shortest distance across 2.67 Å (Al–In, the film's atom first); contacts within 1.17 times their covalent radii and 0.7 Å of both atoms' shortest: Al–In 4.4 per nm² at 2.67 Å, Sc–P 8.8 per nm² at 2.85 Å, Sc–In 4.4 per nm² at 3.03 Å", "structure": {"cell_A": [[3.985, 0.0, 0.0], [0.0, 5.709, 0.0], [0.0, 0.0, 48.0]], "symbols": "Ga P In P Ga P In P Ga P In P Ga P In P Ga P In P Ga P In P Al Al Sc Al Al Al Sc Al Al Al Sc Al Al Al Sc Al", "substrate_atoms": 24, "positions_from_the_learned_potential_A": [[1.99, 2.5, 7.36], [3.98, 1.45, 6.67], [0.0, 0.02, 8.8], [1.99, 4.18, 8.98], [1.99, 2.84, 10.95], [0.0, 1.52, 10.89], [0.0, 0.0, 12.91], [1.99, 4.16, 12.91], [1.99, 2.85, 14.9], [0.0, 1.55, 14.9], [0.0, 0.0, 16.89], [1.99, 4.16, 16.89], [1.99, 2.85, 18.89], [0.0, 1.55, 18.89], [0.0, 0.0, 20.88], [1.99, 4.16, 20.88], [1.99, 2.85, 22.87], [0.0, 1.55, 22.87], [0.0, 5.7, 24.85], [1.99, 4.15, 24.86], [2.0, 2.89, 26.88], [0.0, 1.57, 26.82], [0.0, 0.1, 28.82], [1.99, 4.05, 28.93], [2.0, 2.19, 41.33], [2.0, 4.92, 41.33], [0.01, 0.71, 39.87], [0.01, 3.56, 40.08], [2.0, 4.97, 38.48], [2.0, 2.15, 38.48], [0.01, 3.56, 37.0], [0.01, 0.71, 37.0], [2.0, 2.16, 35.52], [2.0, 4.97, 35.52], [0.01, 0.7, 34.16], [0.01, 3.56, 34.04], [2.0, 4.97, 32.62], [2.0, 2.18, 32.59], [0.01, 3.59, 30.88], [0.01, 0.76, 31.39]], "relaxed_positions_A": [[1.99, 2.5, 7.36], [3.98, 1.45, 6.67], [0.0, 0.02, 8.8], [1.99, 4.18, 8.98], [1.99, 2.84, 10.95], [0.0, 1.52, 10.89], [0.0, 0.0, 12.91], [1.99, 4.16, 12.91], [1.99, 2.85, 14.9], [0.0, 1.55, 14.9], [0.0, 0.0, 16.89], [1.99, 4.16, 16.89], [1.99, 2.85, 18.89], [0.0, 1.55, 18.89], [0.0, 0.0, 20.88], [1.99, 4.16, 20.88], [1.99, 2.85, 22.87], [0.0, 1.55, 22.87], [0.0, 5.69, 24.85], [1.99, 4.15, 24.86], [2.0, 2.88, 26.88], [0.0, 1.57, 26.82], [0.0, 0.09, 28.82], [2.0, 4.07, 28.91], [2.0, 2.21, 41.37], [2.0, 4.94, 41.37], [0.01, 0.72, 39.9], [0.01, 3.57, 40.11], [2.0, 4.98, 38.51], [2.0, 2.17, 38.51], [0.01, 3.58, 37.04], [0.01, 0.72, 37.03], [2.0, 2.17, 35.54], [2.0, 4.98, 35.54], [0.01, 0.72, 34.18], [0.01, 3.58, 34.09], [2.0, 4.98, 32.63], [2.0, 2.18, 32.62], [0.01, 3.59, 30.9], [0.01, 0.76, 31.4]], "largest_force_eV_per_A": 0.015}, "run_times": ["structure search with the learned potential PET-MAD and D3 (40 atoms): 122 s on 16 vCPUs (Intel Xeon).", "r²SCAN+rVV10 potentials and edges of a bulk crystal in our DFT code (4 atoms): 5 s on 16 vCPUs (AMD EPYC).", "HSE06 band edges of a bulk crystal in our DFT code (4 atoms): 8 s on 16 vCPUs (AMD EPYC).", "r²SCAN+rVV10 relaxation of a slab in our DFT code, 7 runs (16 to 40 atoms): 19 to 55 s each on 16 vCPUs (AMD EPYC, Intel Xeon).", "r²SCAN+rVV10 single point of a slab in our DFT code, 7 runs (16 to 40 atoms): 9 to 128 s each on 16 vCPUs (Intel Xeon)."]}